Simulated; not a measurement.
{"subject": "Segregation of Bi to the Σ3 (112)[1-10] symmetric tilt boundary of Mo (bcc)", "series": ["Guests at the Σ3 (112)[1-10] symmetric tilt boundary of Mo (bcc), in which the guest changes", "Bi at the grain boundaries of Mo (bcc), in which the boundary changes", "Bi at the Σ3 (112)[1-10] symmetric tilt boundary of bcc metals, in which the host changes"], "method": "Plane-wave PAW r²SCAN, at a cutoff of 450 eV, with no spin–orbit coupling, zero-point energy or entropy. The periodic cell has 120 sites and one guest for every 0.73 nm² of the boundary, 8.9 Å from its images. Its size is fixed, and its second boundary, whose atoms are held, is 12.9 Å away. The learned potential PET-MAD proposed forms at the boundary from 18 starts. r²SCAN relaxed 3 of those forms, mostly the likeliest to be lowest. The perfect crystal, in a cell of 128 sites, was searched likewise. The starts had the guest both on sites and in holes, and an atom that it replaces goes to the perfect crystal. A guest beside a vacancy wasn't tried, and a large one may lie lower there. Relaxations ran to 0.015 eV/Å, looser than the program's default, on 6 k-points with a Gaussian smearing of 0.25 eV. Each energy is a single point on 30 k-points, at a smearing of 0.15 eV, with a search for lower electronic states, extrapolated to no smearing. In those the program solves a few k-points and interpolates to the rest, which isn't its default, and the search's trials take a coarser mesh. The other cells' meshes are about as dense. The other methods are such single points on r²SCAN's lowest structures, scaled to their own volume of Mo: PBEsol (300 eV, lengths × 0.9932) and RPBE (300 eV, lengths × 1.008). Neighbours are an element's atoms up to 1.25 times as far as its nearest. A segregation energy is a form's energy less that of the guest's lowest form in the perfect crystal, so a negative one means that the boundary binds it. Whether the guest would dissolve or precipitate isn't tested.", "known_errors": "In our tests on 14 cases in metals, twice the area moved the lowest segregation energy by 0.04 eV on average (6% of the mean size, and at most 0.20 eV), and the change in the work of separation by 0.05 eV on average (5% of the mean size, and at most 0.39 eV). Harder searches on other potentials found a form over 0.05 eV lower, in the bulk or at the boundary, in none of 40 random cases, and on the faces in 1 of 40.", "lab_check": "This sort missed its lab check, of segregation energies in metals. Differences between guests' enthalpies in one metal were off by 0.43 eV, or 139% of their measured size. The median of three of our higher-energy boundaries stood for a polycrystal. Ours is the lowest site's energy at 0 K, while a measurement is made hot, and averages over many sites.", "clean_boundary": {"method": "r²SCAN", "crystal": "bcc", "sigma": 3, "disorientation_deg": 60.0, "energy_J_m2": 0.627, "excess_volume_A": 0.07, "work_of_separation_J_m2": 5.64, "roomiest_hole_radius_A": 1.95, "roomiest_hole_radius_in_the_bulk_A": 1.76, "repeat_in_coincidence_cells": 1, "found_by": "A search of 3,682 trials on interatomic potentials, ranked by the learned PET-MAD, varied the grains' slide, the boundary's number of atoms and its repeat, at the crystal's composition. r²SCAN relaxed the lowest candidates, and this is the lowest of those that ended soundly, or the simplest that ties with it."}, "in_the_perfect_crystal": [{"form": "in place of Mo", "r²SCAN": {"site_without_the_guest": {"neighbours": "14 Mo at a mean 2.91 Å", "Voronoi_volume_A3": 15.6}, "guest_to_neighbours_A": {"Mo": [2.82, 2.82, 2.82, 2.82, 2.82, 2.82, 2.82, 2.82, 3.16, 3.16, 3.16, 3.16, 3.16, 3.16]}, "guest_Voronoi_volume_A3": 16.9, "largest_move_of_the_host_A": 0.09, "guest_Bader_charge_e": -0.39}}], "at_the_boundary": [{"form": "in place of Mo, on the plane (the roomiest site)", "such_places_per_nm2": 8.22, "r²SCAN": {"site_without_the_guest": {"neighbours": "14 Mo at a mean 2.94 Å", "Voronoi_volume_A3": 16.2}, "guest_to_neighbours_A": {"Mo": [2.82, 2.82, 2.83, 2.86, 2.86, 2.86, 2.87, 2.87, 3.15, 3.15, 3.16, 3.16, 3.27, 3.27]}, "guest_Voronoi_volume_A3": 17.5, "largest_move_of_the_host_A": 0.16, "guest_Bader_charge_e": -0.39, "segregation_energy_eV": -0.47}}, {"form": "in place of Mo, 1.4 Å from the plane", "such_places_per_nm2": 16.45, "r²SCAN": {"site_without_the_guest": {"neighbours": "13 Mo at a mean 2.89 Å", "Voronoi_volume_A3": 15.9}, "guest_to_neighbours_A": {"Mo": [2.76, 2.81, 2.81, 2.82, 2.84, 2.86, 2.86, 2.87, 3.15, 3.15, 3.16, 3.18, 3.18]}, "guest_Voronoi_volume_A3": 17.3, "largest_move_of_the_host_A": 0.15, "guest_Bader_charge_e": -0.39, "segregation_energy_eV": -0.46}}, {"form": "in place of Mo, 2.6 Å from the plane (the tightest site)", "such_places_per_nm2": 16.45, "r²SCAN": {"site_without_the_guest": {"neighbours": "14 Mo at a mean 2.91 Å", "Voronoi_volume_A3": 15.6}, "guest_to_neighbours_A": {"Mo": [2.8, 2.81, 2.82, 2.82, 2.83, 2.84, 2.84, 2.84, 3.14, 3.14, 3.16, 3.16, 3.19, 3.21]}, "guest_Voronoi_volume_A3": 17.0, "largest_move_of_the_host_A": 0.12, "guest_Bader_charge_e": -0.39, "segregation_energy_eV": -0.09}}], "lowest_form": {"segregation_energy_eV": {"r²SCAN": -0.47, "PBEsol": -0.44, "RPBE": -0.45}, "agreement": "The methods agree on the sign. In r²SCAN, PBEsol and RPBE the boundary binds the guest. They span 0.03 eV, or 6% of the largest."}, "cohesion": {"method": "The cell is parted at the weakest cut that was found for the clean boundary (others may be as weak) by 13 Å of vacuum, with a dipole correction, and relaxed. The change in the work of separation is the guest's energy on the faces less that in its lowest form at the boundary (Rice and Wang's measure), so a positive one strengthens it and a negative one embrittles it. This is ideal brittle parting, with no plasticity, and it matters only as far as the guest gathers there. r²SCAN relaxed 2 of the potential's forms on the faces.", "lab_check": "This sort passed its lab check, of the sign of a guest's effect on cohesion in metals. Most of those measurements are loose, and the size of the change is unchecked.", "with_the_guest_in_its_lowest_form_on_or_just_under_either_face": {"form": "added, 1.6 Å beyond the outermost plane of a face", "r²SCAN": {"guest_to_neighbours_A": {"Mo": [2.9, 2.94, 2.94, 3.24, 3.24, 3.25]}, "largest_move_of_the_host_A": 0.08, "guest_Bader_charge_e": -0.41, "change_in_work_function_eV": 0.15, "segregation_energy_eV": -4.52}, "change_in_work_of_separation_eV_per_guest": {"r²SCAN": -4.05, "PBEsol": -3.88, "RPBE": -3.9}, "at_this_coverage": {"r²SCAN": {"J_m2": -0.89, "percent_of_the_clean_work": -15.8}}, "agreement": "The methods agree on the sign. In r²SCAN, PBEsol and RPBE it lowers the work of separation of the boundary. They span 0.17 eV, or 4% of the largest."}, "with_the_guest_left_where_that_cut_finds_it": {"form": "in place of Mo, 0.6 Å beyond the outermost plane of a face", "r²SCAN": {"site_without_the_guest": {"neighbours": "8 Mo at a mean 2.80 Å"}, "guest_off_that_site_A": 0.64, "guest_to_neighbours_A": {"Mo": [2.86, 2.92, 3.03, 3.03, 3.1, 3.24, 3.24]}, "largest_move_of_the_host_A": 0.17, "guest_Bader_charge_e": -0.38, "change_in_work_function_eV": -0.02, "segregation_energy_eV": -4.46}, "change_in_work_of_separation_eV_per_guest": {"r²SCAN": -3.99, "PBEsol": -3.86, "RPBE": -3.81}, "at_this_coverage": {"r²SCAN": {"J_m2": -0.88, "percent_of_the_clean_work": -15.5}}, "agreement": "The methods agree on the sign. In r²SCAN, PBEsol and RPBE it lowers the work of this parting, which isn't the easiest. They span 0.18 eV, or 5% of the largest."}}, "structure": {"about": "The lowest form at the boundary, relaxed in r²SCAN, in Å, from the guest outwards. The boundary is normal to z.", "cell": [[8.912, 0.0, 0.0], [4.456, 8.186, 0.0], [0.0, 0.0, 25.87]], "atoms": "Bi 0.00 0.00 0.00; Mo 0.00 -2.82 0.00; Mo 0.00 -0.84 -2.70; Mo 0.00 -0.85 2.70; Mo -2.28 1.01 1.41; Mo 2.28 1.01 1.41; Mo 0.00 2.86 0.00; Mo -2.28 1.02 -1.41; Mo 2.28 1.02 -1.41; Mo 2.24 -1.75 -1.37; Mo -2.24 -1.75 -1.37; Mo 2.23 -1.76 1.37; Mo -2.23 -1.76 1.37; Mo 0.00 1.90 2.66; Mo 0.00 1.90 -2.66; Mo 0.00 -3.58 -2.63; Mo 0.00 -3.59 2.63; Mo 4.46 0.06 0.00; Mo -2.24 0.09 -3.93; Mo -2.24 0.08 3.93; Mo 2.24 0.09 -3.93; Mo 2.24 0.08 3.93; Mo 2.22 3.72 1.37; Mo -2.22 3.72 1.37; Mo -2.22 3.73 -1.37; Mo 2.22 3.73 -1.37; Mo -4.45 -2.65 0.00; Mo -2.23 -2.64 -3.91; Mo 2.23 -2.64 -3.91; Mo -2.23 -2.65 3.91; Mo 2.23 -2.65 3.91; Mo -4.45 -0.84 -2.62; Mo -4.46 -0.85 2.63; Mo 4.45 2.77 0.00; Mo 0.00 0.99 5.21; Mo 0.00 1.00 -5.21; Mo -2.22 2.82 3.93; Mo 2.23 2.82 3.93; Mo -2.22 2.83 -3.93; Mo 2.23 2.83 -3.93; Mo 0.00 -1.74 -5.20; Mo 0.00 -1.74 5.20; Mo 4.46 1.89 2.63; Mo 4.46 1.90 -2.63; Mo -4.45 -3.55 -2.63; Mo -4.45 -3.56 2.63; Mo 0.00 3.71 5.18; Mo 0.00 3.72 -5.19; Mo -2.22 -0.83 -6.48; Mo -2.22 -0.83 6.48; Mo 2.23 -0.83 -6.48; Mo 2.23 -0.83 6.48; Mo 4.46 0.99 5.19; Mo 4.46 0.99 -5.19; Mo -4.45 -1.74 -5.20; Mo -4.45 -1.74 5.20; Mo -2.22 1.90 6.48; Mo -2.22 1.90 -6.48; Mo 2.23 1.90 6.48; Mo 2.23 1.90 -6.48; Mo -2.22 -3.55 -6.49; Mo -2.22 -3.56 6.48; Mo 2.23 -3.55 -6.48; Mo 2.23 -3.56 6.48; Mo 0.00 0.07 7.77; Mo 0.00 0.08 -7.77; Mo 4.46 3.71 5.19; Mo 4.46 3.72 -5.19; Mo 0.00 -2.65 -7.77; Mo 0.00 -2.66 7.77; Mo 0.00 2.81 7.77; Mo 0.00 2.81 -7.77; Mo 4.46 0.08 -7.77; Mo 4.46 0.08 7.77; Mo -4.45 -2.65 -7.77; Mo -4.45 -2.65 7.77; Mo -2.22 0.98 9.05; Mo -2.22 0.98 -9.05; Mo 2.23 0.98 9.05; Mo 2.23 0.98 -9.05; Mo 4.46 2.80 7.77; Mo 4.46 2.81 -7.77; Mo -2.22 -1.75 9.05; Mo -2.22 -1.74 -9.05; Mo 2.23 -1.75 9.05; Mo 2.23 -1.74 -9.05; Mo -2.22 3.71 9.05; Mo 2.23 3.71 9.05; Mo -2.22 3.71 -9.05; Mo 2.23 3.71 -9.05; Mo 0.01 -0.82 10.33; Mo 0.01 -0.82 -10.33; Mo 0.01 1.91 10.33; Mo 0.01 1.91 -10.33; Mo 0.01 -3.55 10.33; Mo 0.01 -3.55 -10.33; Mo -4.45 -0.82 10.33; Mo -4.45 -0.82 -10.33; Mo 4.46 1.91 10.33; Mo 4.46 1.91 -10.33; Mo -2.22 0.08 11.58; Mo -2.22 0.08 -11.58; Mo 2.24 0.08 11.58; Mo 2.24 0.08 -11.58; Mo -4.45 -3.55 10.33; Mo -4.45 -3.55 -10.33; Mo -2.22 -2.65 11.58; Mo -2.22 -2.65 -11.58; Mo 2.24 -2.65 11.58; Mo 2.24 -2.65 -11.58; Mo -2.22 2.81 11.58; Mo -2.22 2.81 -11.58; Mo 2.24 2.81 11.58; Mo 2.24 2.81 -11.58; Mo 0.01 1.01 12.93; Mo 0.01 -1.72 12.93; Mo 0.01 3.73 12.93; Mo 4.46 1.01 12.93; Mo -4.45 -1.72 12.93; Mo 4.46 3.73 12.93"}, "run_times": ["relaxations with the learned potential PET-MAD, which propose the guest's sites, 3 runs (120 to 128 atoms): 66 to 136 s each on 16 vCPUs (AMD EPYC, Intel Xeon).", "r²SCAN relaxation, 9 runs (120 to 129 atoms): 174 to 601 s each on 8 vCPUs (AMD EPYC, AMD EPYC 9755, Intel Xeon).", "r²SCAN single point, with a search for lower electronic states, in the DFT code, 6 runs (120 to 128 atoms): 340 to 814 s each on 16 vCPUs (AMD EPYC, Intel Xeon, Intel Xeon 6975P-C).", "PBEsol stresses of the perfect crystal, for its lattice, in the DFT code (1 atoms): 5 s on 16 vCPUs (AMD EPYC).", "PBEsol single point, with a search for lower electronic states, in the DFT code, 6 runs (120 to 128 atoms): 144 to 454 s each on 16 vCPUs (AMD EPYC, Intel Xeon).", "RPBE stresses of the perfect crystal, for its lattice, in the DFT code (1 atoms): 4 s on 16 vCPUs (AMD EPYC).", "RPBE single point, with a search for lower electronic states, in the DFT code, 6 runs (120 to 128 atoms): 100 to 711 s each on 16 vCPUs (AMD EPYC, Intel Xeon).", "r²SCAN relaxation, in which at least one calculation stopped for want of memory, 4 runs: 344 to 1,425 s each on 8 vCPUs (AMD EPYC, AMD EPYC 9755, Intel Xeon).", "r²SCAN relaxation, 4 runs (120 to 121 atoms): 177 to 687 s each on 16 vCPUs (AMD EPYC, AMD EPYC 9755).", "r²SCAN single point, with a search for lower electronic states, in the DFT code (120 atoms): 69 s on one H200.", "r²SCAN single point, with a search for lower electronic states, in the DFT code, 2 runs (120 to 121 atoms): 73 to 76 s each on one H100.", "PBEsol single point, with a search for lower electronic states, in the DFT code (120 atoms): 33 s on one H200.", "RPBE single point, with a search for lower electronic states, in the DFT code (120 atoms): 29 s on one H200."]}